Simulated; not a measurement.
{"formula": "Cs2NaVS4", "space_group": "P2_1/m", "property": "orbital make-up of the electronic states", "method": {"name": "r²SCAN+rVV10, with Löwdin's projections of the states", "program": "our DFT code", "known_error": "In our tests on 61 crystals, our DFT code and VASP agreed within 0.05 eV on a centre and 1 point on a share nine times in ten, but another choice of orbitals often changes a share by 10 to 60% of itself, and typically moves a centre by 0.1 eV, or by 0.3 for an early metal's d and 0.7 for a metal's p."}, "notes": ["Our DFT code projects the states on free atoms' orbitals, made orthogonal by Löwdin's method, and our own script averages over energy, so counts and shares are approximate.", "A shell's centre is the mean energy of the middle 80% of its filled states, over all its element's atoms, and its marks are the means around their 10% and 90% points. Its count includes its share of the bonds, so a formally empty shell has one too.", "Energies are from the valence-band top, and states are counted down to −17 eV. A shell may have gaps between its marks, so its centre is a mean and needn't be a level. Weight in a distant band can pull a mark far out, and the centre too.", "The shares of the highest filled and the lowest empty state are means over any states that are degenerate with them. Those within 0.3 eV can differ, since a flatter band nearby can outweigh that state.", "The rest of the states lies in shells that aren't named, such as most elements' outer s, or in no orbital, as between the atoms. Most metals' empty p shells aren't projected on, so their neighbours' counts and shares take in part of that weight.", "The empty d shell of Cs isn't projected on, so the other atoms' shares take in part of that weight.", "These states are calculated without spin–orbit coupling, which would split Cs 5p.", "The remaining notes are on the crystal's structure and ground state.", "The gap in r²SCAN+rVV10 is typically 20 to 30% too narrow, by our tests."], "values": {"filled_shells": {"Cs 5p": {"electrons_per_atom": 6.0, "centre_eV": -7.44, "lower_mark_eV": -7.7, "upper_mark_eV": -7.2}, "V 3d": {"electrons_per_atom": 3.7, "centre_eV": -2.18, "lower_mark_eV": null, "upper_mark_eV": -1.8}, "S 3p": {"electrons_per_atom": 4.8, "centre_eV": -1.58, "lower_mark_eV": -2.7, "upper_mark_eV": -0.3}}, "shares_within_0.3_eV_of_the_valence_band_top_percent": {"S 3p": 97, "the rest": 2}, "shares_within_0.3_eV_of_the_conduction_band_bottom_percent": {"V 3d": 67, "S 3p": 25, "the rest": 8}, "shares_of_the_highest_filled_state_percent": {"S 3p": 99, "the rest": 1}, "shares_of_the_lowest_empty_state_percent": {"V 3d": 68, "S 3p": 20, "the rest": 12}}, "structure": {"cell": {"a": 7.009, "b": 7.125, "c": 9.632, "beta": 90.25}, "sites": [["Cs", "2e", 0.1117, 0.25, 0.1669], ["Cs", "2e", 0.6964, 0.25, 0.5074], ["Na", "2e", 0.5971, 0.25, 0.9664], ["V", "2e", 0.2155, 0.25, 0.7428], ["S", "2e", 0.196, 0.25, 0.5222], ["S", "2e", 0.9325, 0.25, 0.8262], ["S", "4f", 0.3683, 0.0038, 0.811]], "relaxed_in": "r²SCAN+rVV10", "starting_structure": "a guess, made by putting other elements into another crystal's structure, and relaxing or resizing it with learned potentials"}, "ground_state": {"method": "r²SCAN+rVV10", "program": "our DFT code", "energy_above_hull_meV_per_atom": 0, "magnetic_order": "none"}, "notes_on_the_results": {"notes": ["Part of V 3d lies far down, among the s bands, which pull its lower mark down to −5.2 eV, so that isn't given as a value.", "The highest energy at which Cs 5p holds most of the states is −7.03 eV, and the next band begins 3.90 eV above that."]}, "run_times": {"this_property": ["Our DFT code, r²SCAN+rVV10 single point with density of states (16 atoms, 48 k-points, 384-point k-mesh for the density of states): 54 s on 16 vCPUs (Intel Xeon)."]}}